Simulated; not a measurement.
{"title": "An anion takes a neighbour's proton and leaves (the surface: bare Cu₂O(111); the earlier steps: 2 × HF; the atom: OH)", "sort": "an anion takes a neighbour's proton and leaves", "series": [{"series": "An anion takes a neighbour's proton and leaves (the earlier steps: 2 × HF)", "what_changes": "the surface and its site", "here": "bare Cu₂O(111); OH"}], "method": "The structures were to be converged with r²SCAN+rVV10 on a slab, in the DFT code, after any search for them with a learned potential.", "no_result": "The step wasn't searched, since no OH of the relaxed surface has OH within 4.8 Å. That is a limit of the search, and doesn't show that the step can't happen.", "run_times": ["search for the lowest product with the learned potential PET-MAD and D3(BJ), 2 runs (98 to 100 atoms): 195 to 285 s each on 16 vCPUs (AMD EPYC, Intel Xeon).", "r²SCAN+rVV10 relaxation, with the learned potential PET-MAD choosing the steps, 7 runs (96 to 100 atoms): 25 to 59 s each on 16 vCPUs (AMD EPYC).", "r²SCAN+rVV10 single point, with a search for lower electronic states, 7 runs (96 to 100 atoms): 73 to 201 s each on 16 vCPUs (AMD EPYC).", "r²SCAN+rVV10 relaxation of a molecule in the DFT code, with the learned potential PET-MAD choosing the steps (2 atoms): 11 s on 8 vCPUs (AMD EPYC).", "r²SCAN+rVV10 single point of a molecule in the DFT code, with a search for lower electronic states (2 atoms): 17 s on 8 vCPUs (AMD EPYC).", "relaxations with the learned potential PET-MAD and D3(BJ), 2 runs (100 atoms): 248 to 648 s each on 8 vCPUs (AMD EPYC)."]}